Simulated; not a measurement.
{"material": "P4/nmm ZrSiS(001) on Pm-3m SrZrO₃(110)", "family": "metals on semiconductors and insulators", "design": {"substrate": "SrZrO3 Pm-3m", "film": "ZrSiS", "fit": 1}, "method": "One abrupt interface between two stoichiometric slabs in vacuum, at 0 K, with the film strained to the substrate. Indices are on the axes of each space group's standard setting. Each crystal was relaxed beforehand in r²SCAN+rVV10 in VASP. The learned potential PET-MAD ranked its faces and endings, and with D3 chose the arrangement, and but for magnetic metals and some other magnets set the film's thinning and inner displacements and each slab's far face, which DFT holds as they are. r²SCAN+rVV10 in our DFT code (PAW, 480 eV, dipole correction) relaxed up to 6 Å on each side of the interface, and the same atoms of each slab alone, for up to three pairs of endings. The values are those of the pair with the highest work of separation less the cost of its two cuts, which is the potential's less what the bare slabs gain in DFT. Band edges are those of the unstrained bulk crystals in HSE06, plus any spin–orbit shift from r²SCAN in VASP, lined up by the atoms' potentials in each slab's middle, and followed to the interface along any field there.", "check_against_measurements": {"summary": "The barriers were compared with published measurements on 249 pairs, whatever face was measured and with a pair's two barriers related by its measured gap, and were 0.45 eV off for electrons and 0.53 for holes (root mean square), with the largest misses on wide gaps. Their differences between two substrates under one metal beat predicting none, though for electrons only narrowly without the gaps of over 5 eV, but those between two metals on one substrate didn't: they were 0.44 eV off against 0.38, though 70% of those measured at 0.2 eV or more had the right sign. The works were compared with those of 62 pairs, mostly from liquid drops on ceramics or glass and then raised by 28% (the median by which the solid metals' calculated surface energies exceed their liquids' measured surface tensions), and were 0.76 J/m² too high on average, most of all on nitrides, SiC and diamond, and their differences were worse than predicting none (1.04 against 0.54 J/m²). The dipole is unchecked. Where two metals' barriers were calculated to differ by 0.65 eV or more, the measured difference was typically a third of that, so a ranking of metals is the calculation's, and may not hold in real contacts. The 25 electron barriers that were calculated at 0.6 eV or less, with 1.5 eV or more for holes, were 0.5 eV too low on average. About a fifth of the library was added after this comparison: most of its magnets, ordered alloys and semimetals, every crystal of over 24 atoms, and those with Pr, Nd or a noble gas. Eleven electron barriers with those metals, seven of them Cr's, were then 0.77 eV off, or 0.43 without Cr on BN, which was 2.2 eV too low. Three more were stopped unfinished.", "properties": {"electron barrier": {"bar": "missed, with an error in a change of substrate of 0.63 eV, against a bar of 0.40 and 1.31 for predicting no change", "least_change_taken_as_resolved": "0.65 eV"}, "hole barrier": {"bar": "missed, with an error in a change of substrate of 0.80 eV, against a bar of 0.40 and 1.71 for predicting no change", "least_change_taken_as_resolved": "0.8 eV"}}, "failed": {"a barrier's change between two metals on one substrate": "an error of 0.44 eV, against a bar of 0.40 and 0.38 for predicting no change", "work of separation": "an error in a change of 1.04 J/m², against a bar of 0.45 and 0.54 for predicting no change"}}, "known_limit": "Against measurements of liquid metals on crystals with a gap, this method's works of separation did worse than predicting no change. They are those of ideal, clean faces, and can be many times the measured ones, above all on diamond, SiC and nitrides.", "warnings": ["Nothing tests how far the two crystals would react in time, or whether this interface could be grown. Other faces, endings or oxygen contents can give very different values."], "caution": "Some of these results are doubtful; see the notes after them.", "substrate": {"formula": "SrZrO3", "space_group": "Pm-3m", "lattice_lengths_A": [4.14, 4.14, 4.14], "face": "(110)", "cells_in_the_ending": 1, "outer_planes_before_relaxing": "O, SrZrO at 1.5 Å, O₂ at 2.9 Å (the cut goes through a plane of O₂, and leaves it partly filled, with O)", "on_the_relaxed_bare_face": "each element's outermost atom lies at a depth of 0.0 Å for O, 0.8 Å for Sr and 0.9 Å for Zr", "hse06_gap_eV": 4.85, "r2scan_rvv10_gap_without_spin_orbit_coupling_eV": 3.9, "spin_orbit_coupling_included": true, "bare_ionisation_energy_eV": 7.03, "bare_electron_affinity_eV": 2.18}, "film": {"formula": "ZrSiS", "space_group": "P4/nmm", "lattice_lengths_A": [3.544, 3.544, 8.116], "face": "(001)", "cells_in_the_ending": 1, "outer_planes_before_relaxing": "S, Zr at 0.9 Å", "on_the_relaxed_bare_face": "each element's outermost atom lies at a depth of 0.0 Å for S, 1.0 Å for Zr and 3.2 Å for Si", "note": "The lattice lengths are the unstrained crystal's, and the bare levels the strained film's.", "bare_work_function_eV": 4.81}, "fit": "6 cells of ZrSiS(001) on 3 of SrZrO₃(110), with [100] along [1-11], in 72.7 Å² and 177 atoms; the film is strained by +1.2% and −4.6% in the plane and +1.7% along its normal", "values": {"electron_barrier_eV": 1.42, "hole_barrier_eV": 3.43, "work_of_separation_J_per_m2": 0.84, "shortest_distance_across_A": 2.11, "interface_dipole_eV": 1.21}, "standard_errors": {}, "definitions": {"electron_barrier_eV": "The substrate's conduction edge less the Fermi level.", "hole_barrier_eV": "The Fermi level less the substrate's valence edge.", "work_of_separation_J_per_m2": "The energy to part the interface into two relaxed slabs, with the film still strained.", "shortest_distance_across_A": "The shortest distance between an atom of the substrate and one of the film.", "interface_dipole_eV": "How far joining raises the film's levels against the substrate's, from where a common vacuum level puts them."}, "search": ["the learned potential PET-MAD, with D3's dispersion, relaxed 32 placings, and has a work of separation of 0.89 J/m² for this one", "SrZrO₃ ends, before relaxing and in one cell of its face, in O, SrZrO at 1.5 Å, O₂ at 2.9 Å (the cut goes through a plane of O₂, and leaves it partly filled, with O)", "ZrSiS ends, before relaxing and in one cell of its face, in S, Zr at 0.9 Å"], "other_endings": [], "bonding": "shortest distance across 2.11 Å (Zr–O, the film's atom first); contacts within 1.17 times their covalent radii and 0.7 Å of both atoms' shortest: Zr–O 2.8 per nm² at 2.11–2.28 Å, S–Zr 4.1 per nm² at 2.74–2.95 Å, S–Sr 5.5 per nm² at 2.91–3.41 Å", "structure": {"cell_A": [[4.14, 5.855, 0.0], [-8.28, 5.855, 0.0], [0.0, 0.0, 50.4]], "symbols": "O Sr Zr O O O Sr Zr O O O Sr Zr O O O Sr Zr O O O Sr Zr O O O Sr Zr O O O Sr Zr O O O Sr Zr O O O Sr Zr O O O Sr Zr O O O Sr Zr O O O Sr Zr O O O Sr Zr O O O Sr Zr O O O Sr Zr O O O Sr Zr O O O Sr Zr O O O Sr Zr O O O Sr Zr O O O Sr Zr O O O Sr Zr O O S Zr Si Si Zr S S Zr Si Si Zr S S Zr Si Si Zr S S Zr Si Si Zr S S Zr Si Si Zr S S Zr Si Si Zr S S Zr Si Si Zr S S Zr Si Si Zr S S Zr Si Si Zr S S Zr Si Si Zr S S Zr Si Si Zr S S Zr Si Si Zr S", "substrate_atoms": 105, "positions_from_the_learned_potential_A": [[-6.21, 4.83, 7.42], [-4.14, 5.97, 8.28], [-2.07, 8.99, 8.33], [-4.14, 8.53, 8.13], [-2.07, 7.02, 9.49], [-2.07, 9.86, 10.09], [-4.14, 8.93, 11.38], [-2.07, 5.89, 11.17], [-4.14, 5.76, 11.21], [-2.07, 10.25, 12.69], [-2.07, 7.32, 12.69], [-4.14, 5.85, 14.15], [-2.07, 8.78, 14.15], [-4.14, 8.78, 14.15], [-2.07, 7.32, 15.61], [-2.07, 10.25, 15.61], [-4.14, 8.78, 17.08], [-2.07, 5.85, 17.08], [-4.14, 5.85, 17.08], [-6.21, 4.39, 18.54], [-2.07, 7.32, 18.54], [-4.14, 5.85, 20.0], [-2.07, 8.78, 20.0], [-4.14, 8.78, 20.0], [-2.07, 7.32, 21.47], [-2.07, 10.25, 21.47], [-4.22, 8.85, 22.81], [-2.08, 5.88, 22.93], [-4.14, 5.95, 22.87], [-5.91, 4.18, 24.29], [-2.04, 7.01, 24.65], [-4.08, 5.92, 25.67], [-2.11, 8.8, 25.79], [-4.16, 8.53, 25.36], [-2.83, 10.05, 27.15], [2.07, 4.83, 7.42], [0.0, 0.12, 8.28], [2.07, 3.13, 8.33], [0.0, 2.68, 8.13], [-6.21, 7.02, 9.49], [2.07, 4.01, 10.09], [-0.0, 3.08, 11.38], [-6.21, 5.89, 11.17], [-4.14, 11.62, 11.21], [2.07, 4.39, 12.69], [-6.21, 7.32, 12.69], [0.0, 0.0, 14.15], [2.07, 2.93, 14.15], [-0.0, 2.93, 14.15], [-6.21, 7.32, 15.61], [2.07, 4.39, 15.61], [-0.0, 2.93, 17.08], [-6.21, 5.85, 17.08], [0.0, 0.0, 17.08], [2.07, 4.39, 18.54], [-6.21, 7.32, 18.54], [0.0, 0.0, 20.0], [2.07, 2.93, 20.0], [-0.0, 2.93, 20.0], [-6.21, 7.32, 21.47], [2.07, 4.39, 21.47], [-0.06, 3.03, 22.89], [-6.21, 5.88, 22.97], [-4.14, 11.56, 23.0], [1.99, 3.97, 23.94], [-6.26, 7.0, 24.68], [0.04, 0.19, 25.76], [2.13, 3.17, 25.75], [0.0, 2.93, 25.76], [2.18, 4.99, 26.42], [-2.07, 4.83, 7.42], [0.0, 5.97, 8.28], [-2.07, 3.13, 8.33], [0.0, 8.53, 8.13], [2.07, 7.02, 9.49], [-2.07, 4.01, 10.09], [-4.14, 3.08, 11.38], [2.07, 5.89, 11.17], [0.0, 5.76, 11.21], [-2.07, 4.39, 12.69], [-2.07, 1.46, 12.69], [-0.0, 5.85, 14.15], [-2.07, 2.93, 14.15], [0.0, 8.78, 14.15], [-2.07, 1.46, 15.61], [-2.07, 4.39, 15.61], [-4.14, 2.93, 17.08], [2.07, 5.85, 17.08], [-0.0, 5.85, 17.08], [-2.07, 4.39, 18.54], [-2.07, 1.46, 18.54], [-0.0, 5.85, 20.0], [-2.07, 2.93, 20.0], [-4.14, 2.93, 20.0], [-2.07, 1.46, 21.47], [-2.07, 4.39, 21.47], [-4.11, 3.01, 22.82], [2.07, 5.85, 22.95], [-0.01, 5.77, 22.97], [-2.29, 4.18, 24.21], [2.1, 7.2, 24.51], [-0.01, 5.89, 25.74], [-2.11, 3.06, 25.86], [-0.02, 8.44, 26.03], [-2.14, 4.76, 26.96], [2.62, 5.88, 42.98], [-5.31, 9.29, 41.99], [1.58, 4.42, 39.8], [-4.28, 10.76, 39.83], [2.62, 5.88, 37.64], [-5.32, 9.3, 36.73], [2.62, 5.88, 34.7], [-5.32, 9.3, 33.78], [1.58, 4.42, 31.63], [-4.27, 10.75, 31.61], [2.63, 5.82, 29.47], [-5.4, 9.16, 28.51], [-2.9, 9.78, 42.98], [-2.55, 7.34, 41.99], [-3.94, 8.32, 39.8], [-1.52, 8.81, 39.83], [-2.9, 9.78, 37.64], [-2.56, 7.34, 36.73], [-2.9, 9.78, 34.7], [-2.56, 7.34, 33.78], [-3.93, 8.32, 31.59], [-1.54, 8.82, 31.6], [-2.9, 9.83, 29.23], [-2.56, 7.36, 28.34], [-0.14, 7.83, 42.98], [0.2, 5.39, 41.99], [-1.18, 6.37, 39.8], [1.24, 6.86, 39.83], [-0.14, 7.83, 37.64], [0.2, 5.39, 36.73], [-0.14, 7.83, 34.7], [0.2, 5.39, 33.78], [-1.18, 6.37, 31.58], [1.24, 6.86, 31.62], [-0.15, 7.85, 29.46], [0.25, 5.42, 28.59], [0.55, 2.95, 42.98], [-7.38, 6.37, 41.99], [-0.49, 1.49, 39.8], [-6.35, 7.83, 39.83], [0.55, 2.95, 37.64], [-7.39, 6.37, 36.73], [0.55, 2.95, 34.7], [-7.39, 6.37, 33.78], [-0.49, 1.48, 31.62], [-6.35, 7.83, 31.65], [0.53, 2.98, 29.53], [-7.38, 6.52, 28.53], [-4.97, 6.85, 42.98], [-4.62, 4.42, 41.99], [-6.01, 5.39, 39.8], [-3.59, 5.88, 39.83], [-4.97, 6.86, 37.64], [-4.63, 4.42, 36.73], [-4.97, 6.86, 34.7], [-4.63, 4.42, 33.78], [-6.01, 5.39, 31.59], [-3.57, 5.87, 31.61], [-4.96, 6.85, 29.51], [-4.59, 4.49, 28.49], [-2.21, 4.9, 42.98], [-1.86, 2.46, 41.99], [-3.25, 3.44, 39.8], [-0.83, 3.93, 39.83], [-2.21, 4.9, 37.64], [-1.87, 2.47, 36.73], [-2.21, 4.9, 34.7], [-1.87, 2.47, 33.78], [-3.25, 3.45, 31.58], [-0.86, 3.95, 31.62], [-2.19, 4.89, 29.23], [-1.86, 2.33, 28.5]], "relaxed_positions_A": [[-6.21, 4.83, 7.42], [-4.14, 5.97, 8.28], [-2.07, 8.99, 8.33], [-4.14, 8.53, 8.13], [-2.07, 7.02, 9.49], [-2.07, 9.86, 10.09], [-4.14, 8.93, 11.38], [-2.07, 5.89, 11.17], [-4.14, 5.76, 11.21], [-2.07, 10.25, 12.69], [-2.07, 7.32, 12.69], [-4.14, 5.85, 14.15], [-2.07, 8.78, 14.15], [-4.14, 8.78, 14.15], [-2.07, 7.32, 15.61], [-2.07, 10.25, 15.61], [-4.14, 8.78, 17.08], [-2.07, 5.85, 17.08], [-4.14, 5.85, 17.08], [-6.21, 4.39, 18.54], [-2.07, 7.32, 18.54], [-4.14, 5.85, 20.0], [-2.07, 8.78, 20.0], [-4.14, 8.78, 20.0], [-2.07, 7.32, 21.47], [-2.07, 10.25, 21.47], [-4.21, 8.83, 22.82], [-2.08, 5.88, 22.93], [-4.14, 6.0, 22.86], [-5.89, 4.19, 24.29], [-2.02, 7.02, 24.64], [-4.08, 5.93, 25.65], [-2.1, 8.8, 25.8], [-4.16, 8.53, 25.37], [-2.82, 10.06, 27.14], [2.07, 4.83, 7.42], [0.0, 0.12, 8.28], [2.07, 3.13, 8.33], [0.0, 2.68, 8.13], [-6.21, 7.02, 9.49], [2.07, 4.01, 10.09], [-0.0, 3.08, 11.38], [-6.21, 5.89, 11.17], [-4.14, 11.62, 11.21], [2.07, 4.39, 12.69], [-6.21, 7.32, 12.69], [0.0, 0.0, 14.15], [2.07, 2.93, 14.15], [0.0, 2.93, 14.15], [-6.21, 7.32, 15.61], [2.07, 4.39, 15.61], [0.0, 2.93, 17.08], [-6.21, 5.85, 17.08], [0.0, 0.0, 17.08], [2.07, 4.39, 18.54], [-6.21, 7.32, 18.54], [0.0, 0.0, 20.0], [2.07, 2.93, 20.0], [0.0, 2.93, 20.0], [-6.21, 7.32, 21.47], [2.07, 4.39, 21.47], [-0.05, 3.0, 22.91], [-6.2, 5.87, 22.96], [-4.13, 11.59, 22.99], [1.99, 3.99, 23.96], [-6.26, 7.01, 24.67], [0.04, 0.19, 25.74], [2.13, 3.18, 25.76], [-0.0, 2.92, 25.77], [2.18, 5.01, 26.44], [-2.07, 4.83, 7.42], [0.0, 5.97, 8.28], [-2.07, 3.13, 8.33], [0.0, 8.53, 8.13], [2.07, 7.02, 9.49], [-2.07, 4.01, 10.09], [-4.14, 3.08, 11.38], [2.07, 5.89, 11.17], [0.0, 5.76, 11.21], [-2.07, 4.39, 12.69], [-2.07, 1.46, 12.69], [0.0, 5.85, 14.15], [-2.07, 2.93, 14.15], [0.0, 8.78, 14.15], [-2.07, 1.46, 15.61], [-2.07, 4.39, 15.61], [-4.14, 2.93, 17.08], [2.07, 5.85, 17.08], [0.0, 5.85, 17.08], [-2.07, 4.39, 18.54], [-2.07, 1.46, 18.54], [0.0, 5.85, 20.0], [-2.07, 2.93, 20.0], [-4.14, 2.93, 20.0], [-2.07, 1.46, 21.47], [-2.07, 4.39, 21.47], [-4.1, 2.96, 22.85], [2.07, 5.85, 22.95], [-0.01, 5.79, 22.96], [-2.32, 4.19, 24.22], [2.09, 7.22, 24.5], [-0.01, 5.9, 25.75], [-2.11, 3.07, 25.88], [-0.01, 8.43, 26.06], [-2.13, 4.77, 26.96], [2.62, 5.88, 43.03], [-5.31, 9.29, 42.05], [1.59, 4.41, 39.86], [-4.28, 10.76, 39.88], [2.62, 5.88, 37.7], [-5.31, 9.29, 36.78], [2.62, 5.88, 34.75], [-5.31, 9.29, 33.84], [1.59, 4.42, 31.65], [-4.26, 10.74, 31.62], [2.63, 5.82, 29.46], [-5.39, 9.15, 28.5], [-2.9, 9.78, 43.03], [-2.55, 7.34, 42.05], [-3.93, 8.32, 39.86], [-1.52, 8.81, 39.88], [-2.9, 9.78, 37.7], [-2.55, 7.34, 36.78], [-2.9, 9.78, 34.75], [-2.55, 7.34, 33.84], [-3.93, 8.31, 31.62], [-1.54, 8.82, 31.61], [-2.9, 9.83, 29.24], [-2.55, 7.36, 28.34], [-0.14, 7.83, 43.03], [0.21, 5.39, 42.05], [-1.17, 6.37, 39.86], [1.24, 6.85, 39.88], [-0.14, 7.83, 37.7], [0.21, 5.39, 36.78], [-0.14, 7.83, 34.75], [0.21, 5.39, 33.84], [-1.18, 6.38, 31.6], [1.24, 6.86, 31.64], [-0.15, 7.85, 29.45], [0.25, 5.41, 28.6], [0.55, 2.95, 43.03], [-7.38, 6.37, 42.05], [-0.48, 1.49, 39.86], [-6.35, 7.83, 39.88], [0.55, 2.95, 37.7], [-7.38, 6.37, 36.78], [0.55, 2.95, 34.75], [-7.38, 6.37, 33.84], [-0.49, 1.48, 31.64], [-6.35, 7.83, 31.68], [0.54, 2.98, 29.53], [-7.38, 6.52, 28.52], [-4.97, 6.85, 43.03], [-4.62, 4.41, 42.05], [-6.0, 5.39, 39.86], [-3.59, 5.88, 39.88], [-4.97, 6.85, 37.7], [-4.62, 4.42, 36.78], [-4.97, 6.86, 34.75], [-4.62, 4.42, 33.84], [-6.0, 5.39, 31.63], [-3.56, 5.87, 31.63], [-4.96, 6.84, 29.52], [-4.59, 4.5, 28.5], [-2.21, 4.9, 43.03], [-1.86, 2.46, 42.05], [-3.24, 3.44, 39.86], [-0.83, 3.93, 39.88], [-2.21, 4.9, 37.7], [-1.86, 2.46, 36.78], [-2.21, 4.9, 34.75], [-1.86, 2.46, 33.84], [-3.25, 3.44, 31.6], [-0.86, 3.94, 31.64], [-2.19, 4.88, 29.24], [-1.85, 2.33, 28.5]], "largest_force_eV_per_A": 0.056}, "notes_on_the_results": {"warnings": ["SrZrO₃'s bare levels, and so the dipole, are those of its partly filled plane, and may be far from a real surface's. So may the line-up, where the crystals hardly bond.", "ZrSiS has few states at its Fermi level, which its faces, strain or doping can therefore move, and it's calculated without spin–orbit coupling."]}, "run_times": ["structure search with the learned potential PET-MAD and D3 (177 atoms): 308 s on 16 vCPUs (Intel Xeon).", "r²SCAN+rVV10 potentials and edges of a bulk crystal in our DFT code (5 atoms): 4 s on 16 vCPUs (AMD EPYC).", "HSE06 band edges of a bulk crystal in our DFT code (5 atoms): 7 s on 16 vCPUs (AMD EPYC).", "r²SCAN+rVV10 relaxation of a slab in our DFT code, 3 runs (72 to 177 atoms): 37 to 392 s each on 16 vCPUs (Intel Xeon).", "r²SCAN+rVV10 single point of a slab in our DFT code (177 atoms): 638 s on 60 vCPUs (Intel Xeon).", "r²SCAN+rVV10 single point of a slab in our DFT code, 2 runs (72 to 105 atoms): 144 to 299 s each on 16 vCPUs (Intel Xeon)."]}